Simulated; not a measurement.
{"formula": "FrAgF3", "space_group": "I4/mcm", "property": "magnetic ground state among collinear orders", "method": {"name": "r²SCAN", "program": "dft", "known_error": "On insulators without a U in our tests, it told rightly whether a magnet has a net moment or is an antiferromagnet in 124 of 135, missed measured ordered moments by 0.4 μB on average, and gave an order to 9 of 22 that really have none."}, "notes": ["The moments are spins alone, and a site's is that within a sphere whose radius is about 0.4 of its atom's shortest bond.", "A label such as F2 counts that element's sites, in the structure's order.", "The values with spin–orbit coupling rest on a further run, with no atom moved and the spins started along c. All the others leave it out.", "Nearly all the compounds of Fr from which the hull is built are copies of like elements' compounds, so a missing competing phase is likelier than usual."], "caution": "Some of these results are doubtful; see the notes after them.", "structure": {"cell": {"a": 6.573, "c": 8.608}, "sites": [["Fr", "4a", 0, 0, 0.25], ["Ag", "4d", 0, 0.5, 0], ["F", "4b", 0, 0.5, 0.25], ["F", "8h", 0.2228, 0.7228, 0]], "relaxed_in": "r²SCAN", "starting_structure": "a guess, made by putting other elements into another crystal's structure, with its cell estimated from like compounds, by learned potentials and a fit to DFT's volumes"}, "values": {"magnetic_order": "antiferromagnetic", "kind_of_order_is_decided_in_this_method": true, "net_moment_μB_per_formula_unit": 0.0, "site_moments_μB": {"Ag": [0.42, -0.42], "F2": [0.1, -0.1]}, "with_spin_orbit": {"sizes_of_spin_moments_μB": {"Ag": 0.42}}, "without_it_on_the_same_k_points": {"sizes_of_spin_moments_μB": {"Ag": 0.42}}, "list_of_orders": [{"order": "the ground state's order (spins opposed in all of the Ag–Ag pairs at 4.34 Å and none at 4.59 Å)", "energy_meV_per_magnetic_atom": -32}, {"order": "spins opposed in all of the Ag–Ag pairs at 4.34 Å and half at 4.59 Å", "energy_meV_per_magnetic_atom": -25}, {"order": "spins opposed in all of the Ag–Ag pairs at 4.34 Å and all at 4.59 Å", "energy_meV_per_magnetic_atom": -21}, {"order": "no moments", "energy_meV_per_magnetic_atom": 0}]}, "ground_state": {"method": "r²SCAN", "program": "dft", "energy_above_hull_meV_per_atom": 0}, "notes_on_the_results": {"notes": ["By their coarse meshes of k-points, the list's energies can be several meV off.", "Spins are opposed in all of the Ag–Ag pairs at 4.30 Å and in none at 4.65 Å. The spins form alternating (001) layers, 4.3 Å apart. The pairs that F bridges at over 140° are Ag–F–Ag at 4.30 Å (180°), all opposed; and Ag–F–Ag at 4.65 Å (180°), all parallel.", "This is the lowest state found from ten collinear starts. The list's distances and energies, per Ag, are from rougher runs with fewer k-points, on the structure relaxed from parallel spins. With the two compared states relaxed and with the full k-points, this state lies 39 meV per Ag below the state without moments. In the list, the state at 0 is a metal.", "Without a U, the gap in r²SCAN of a compound with moments on an open d shell can be several times too narrow."]}}